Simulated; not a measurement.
{"formula": "K2In2Se3", "space_group": "C2/m", "property": "orbital make-up of the electronic states", "method": {"name": "r²SCAN+rVV10, with Löwdin's projections of the states", "program": "our DFT code", "known_error": "In our tests on 61 crystals, our DFT code and VASP agreed within 0.05 eV on a centre and 1 point on a share nine times in ten, but another choice of orbitals often changes a share by 10 to 60% of itself, and typically moves a centre by 0.1 eV, or by 0.3 for an early metal's d and 0.7 for a metal's p."}, "notes": ["Our DFT code projects the states on free atoms' orbitals, made orthogonal by Löwdin's method, and our own script averages over energy, so counts and shares are approximate.", "A shell's centre is the mean energy of the middle 80% of its filled states, over all its element's atoms, and its marks are the means around their 10% and 90% points. Its count includes its share of the bonds, so a formally empty shell has one too.", "Energies are from the valence-band top, and states are counted down to −17 eV. A shell may have gaps between its marks, so its centre is a mean and needn't be a level. Weight in a distant band can pull a mark far out, and the centre too.", "The shares of the highest filled and the lowest empty state are means over any states that are degenerate with them. Those within 0.3 eV can differ, since a flatter band nearby can outweigh that state.", "The rest of the states lies in shells that aren't named, such as most elements' outer s, or in no orbital, as between the atoms. At the lowest empty state it is so large that the named shells are a poor description. Most metals' empty p shells aren't projected on, so their neighbours' counts and shares take in part of that weight.", "These states are calculated without spin–orbit coupling, which would split In 5p and Se 4p.", "The remaining notes are on the crystal's structure and ground state.", "The gap in r²SCAN+rVV10 is typically 20 to 30% too narrow, by our tests."], "values": {"filled_shells": {"K 3p": {"electrons_per_atom": 6.0, "centre_eV": -13.71, "lower_mark_eV": -13.8, "upper_mark_eV": -13.5}, "In 5s": {"electrons_per_atom": 1.1, "centre_eV": -5.37, "lower_mark_eV": -9.8, "upper_mark_eV": -2.3}, "In 5p": {"electrons_per_atom": 1.7, "centre_eV": null, "lower_mark_eV": null, "upper_mark_eV": -0.9}, "Se 4p": {"electrons_per_atom": 4.8, "centre_eV": -2.0, "lower_mark_eV": -4.3, "upper_mark_eV": -0.8}}, "shares_within_0.3_eV_of_the_valence_band_top_percent": {"Se 4p": 70, "In 5p": 15, "In 5s": 9, "the rest": 5}, "shares_within_0.3_eV_of_the_conduction_band_bottom_percent": {"In 5s": 33, "Se 4p": 29, "In 5p": 5, "the rest": 33}, "shares_of_the_highest_filled_state_percent": {"Se 4p": 75, "In 5s": 11, "In 5p": 10, "the rest": 3}, "shares_of_the_lowest_empty_state_percent": {"In 5s": 32, "Se 4p": 24, "In 5p": 4, "the rest": 40}}, "structure": {"cell": {"a": 7.339, "b": 12.678, "c": 9.616, "beta": 104.54}, "sites": [["K", "2a", 0, 0, 0], ["K", "2d", 0, 0.5, 0.5], ["K", "4g", 0, 0.3402, 0], ["In", "8j", 0.0486, 0.168, 0.6483], ["Se", "4i", 0.2475, 0, 0.7594], ["Se", "8j", 0.2412, 0.1697, 0.2341]], "relaxed_in": "r²SCAN+rVV10", "starting_structure": "a guess, made by putting other elements into another crystal's structure, and relaxing or resizing it with learned potentials"}, "ground_state": {"method": "r²SCAN+rVV10", "program": "our DFT code", "energy_above_hull_meV_per_atom": 0, "magnetic_order": "none"}, "notes_on_the_results": {"notes": ["Part of In 5p lies far down, among the s bands, which pull its lower mark down to −12.3 eV, and can pull its centre too, which comes out at −3.93 eV, so neither is given as a value.", "The highest energy at which K 3p holds most of the states is −13.59 eV, and the next band begins 0.70 eV above that."]}, "run_times": {"this_property": ["Our DFT code, r²SCAN+rVV10 single point with density of states (14 atoms, 48 k-points, 486-point k-mesh for the density of states): 33 s on 16 vCPUs (AMD EPYC)."]}}